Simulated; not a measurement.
{"subject": "Diffusion of the Ni interstitial along the (111) twin boundary of NiSi (MnP type)", "series": ["Interstitials diffusing along the (111) twin boundary of NiSi (MnP type), in which the moving element changes", "Diffusion of the Ni interstitial along grain boundaries of NiSi (MnP type), in which the boundary changes"], "method": "Plane-wave PAW r²SCAN, at a cutoff of 480 eV, with no spin–orbit coupling, zero-point energy, tunnelling or entropy. The periodic cell has 240 sites and one defect, 10.1 Å from its images. Its size is fixed, as are the atoms at its second boundary, 12.7 Å away. The perfect crystal's cell has 96 sites, and meshes that are about as dense. A learned potential proposed the defect's forms and the hops between them, some of several atoms at once, within about 4.5 Å of the boundary. An optimiser of ours then relaxed on r²SCAN's forces the forms that might be lowest, and the forms and saddles of the lowest routes, aiming at 0.03 eV/Å, on 4 k-points and with a Gaussian smearing of 0.25 eV. Those runs had no spin. Hops in which atoms pass from site to site in a ring round the cell, or that take an antisite about half its width from the rest of the defect, were left out. Each relaxed hop was traced from end to end, in steps that move no atom by more than about 1 Å, so a short one may have no points but its ends and its top. No frequencies were calculated. Each energy is a single point on 21 k-points, with a search for lower electronic states, extrapolated from a smearing of 0.15 eV. There the program solves a few k-points and interpolates to the rest, and the search's trials take a coarser mesh. The other methods are such single points on r²SCAN's deciding structures, on 21 k-points, scaled to their own volume of NiSi: PBEsol (360 eV, lengths × 0.9978) and RPBE (360 eV, lengths × 1.0162). Lengths, charges and moments are r²SCAN's. A route is a chain of hops that carries the defect on without end, at least partly along the named direction, and its migration barrier is its highest point over that defect's lowest form. Forms with Ni on the other element's site, beside an extra atom of that, were sought too, and a barrier counts from one if it's lowest. Hops to them weren't sought systematically, though any that turned up count, and that atom wasn't followed away. The clean boundary has the crystal's composition, and a strongly bound defect may mean that a real one doesn't. Each migration barrier counts from the lowest state in its own cell, so where the boundary binds the mover it can have a higher one than the crystal and still carry more.", "known_errors": "In random cases without a gap, a second search, twice as hard and on another potential, changed the easiest direction's value by 0.03 eV on average (2% of the mean value), and by over 0.1 eV in 4 of 32, and the other direction's by 0.02 eV on average (1% of the mean value), and by over 0.1 eV in 3 of 32. In tests, mostly of metals' grain boundaries, a new search in a cell of about twice the area changed the easiest direction's value by 0.15 eV on average (8% of the mean value), and by over 0.1 eV in 7 of 12, and the other direction's by 0.13 eV on average (6% of the mean value), and by over 0.1 eV in 3 of 11. One ordered boundary or interface at 0 K isn't a real one, which is more disordered and has many routes.", "lab_check": "Too few measurements could be compared to pass or fail our migration barriers in conducting compounds. The mean error of r²SCAN was 1.56 eV for 3 loosely measured activation energies of guests in films of TiN (205% of their size, with all of ours too high). Such measurements disagree widely, and a film may have open gaps between its grains.", "clean_boundary": {"method": "r²SCAN", "crystal": "MnP type", "disorientation_deg": 83.43, "energy_J_m2": 0.748, "excess_volume_A": 0.21, "work_of_separation_J_m2": 3.09, "roomiest_hole_radius_A": 2.15, "roomiest_hole_radius_in_the_bulk_A": 1.93, "repeat_in_coincidence_cells": 1, "found_by": "A search of 1,863 trials on interatomic potentials, ranked by the learned PET-MAD, varied the grains' slide, the boundary's number of atoms and its repeat, at the crystal's composition. r²SCAN relaxed the lowest candidates, and this is the lowest of those that ended soundly, or the simplest that ties with it.", "parted_faces": "That work of separation is to the faces that its cut leaves. "}, "doubts": ["Some of these results are doubtful; see the notes after them."], "in_the_perfect_crystal": [{"defect": "the Ni interstitial", "searched": {"PET-MAD": {"starts": 150, "forms": 7, "paths": 277}, "r²SCAN": {"forms": 7, "paths": 4, "further_tops_looked_at": 3}}, "forms": [{"form": "A", "atoms_between_sites": ["Ni"], "Ni_atom_farthest_off_a_site": {"neighbours_A": {"Si": [2.13, 2.13, 2.13, 2.13], "Ni": [2.32, 2.41, 2.41, 2.46, 2.46, 2.48]}, "next_atom_beyond_those_A": 3.2, "Voronoi_volume_A3": 9.1, "from_the_nearest_Ni_site_A": 2.17, "Bader_charge_e": -1.21}, "host_atoms_well_off_their_sites": 1, "over_the_lowest_form_eV": {"r²SCAN": 0.0}}, {"form": "B", "atoms_between_sites": ["Ni", "Ni"], "Ni_atom_farthest_off_a_site": {"neighbours_A": {"Si": [2.14, 2.15, 2.15, 2.23], "Ni": [2.39, 2.45, 2.47, 2.55, 2.57, 2.66]}, "next_atom_beyond_those_A": 3.17, "Voronoi_volume_A3": 10.3, "from_the_nearest_Ni_site_A": 2.12, "Bader_charge_e": -0.86}, "host_atoms_well_off_their_sites": 2, "over_the_lowest_form_eV": {"r²SCAN": 1.53}}, {"form": "C", "atoms_between_sites": ["Ni", "Ni"], "Ni_atom_farthest_off_a_site": {"neighbours_A": {"Si": [2.14, 2.17, 2.18, 2.18], "Ni": [2.37, 2.42, 2.45, 2.47, 2.5, 2.54]}, "next_atom_beyond_those_A": 3.32, "Voronoi_volume_A3": 10.0, "from_the_nearest_Ni_site_A": 2.2, "Bader_charge_e": -0.81}, "host_atoms_well_off_their_sites": 2, "over_the_lowest_form_eV": {"r²SCAN": 1.61}}, {"form": "D", "atoms_between_sites": ["Ni", "Ni", "Si"], "Ni_atom_farthest_off_a_site": {"neighbours_A": {"Si": [2.15, 2.18, 2.21, 2.28], "Ni": [2.32, 2.39, 2.55, 2.56, 2.61, 2.66]}, "next_atom_beyond_those_A": 3.05, "Voronoi_volume_A3": 10.9, "from_the_nearest_Ni_site_A": 2.07, "Bader_charge_e": -0.65}, "host_atoms_well_off_their_sites": 3, "over_the_lowest_form_eV": {"r²SCAN": 1.67}}, {"form": "E", "antisites": ["Ni on Si"], "atoms_between_sites": ["Si"], "Ni_atom_farthest_off_a_site": {"neighbours_A": {"Si": [2.07, 2.3, 2.3], "Ni": [2.27, 2.33, 2.57, 2.57, 2.68, 2.68]}, "next_atom_beyond_those_A": 3.07, "Voronoi_volume_A3": 11.5, "from_the_nearest_Ni_site_A": 1.99, "Bader_charge_e": -0.53}, "host_atoms_well_off_their_sites": 2, "over_the_lowest_form_eV": {"r²SCAN": 1.98}}, {"form": "F", "atoms_between_sites": ["Ni", "Ni"], "Ni_atom_farthest_off_a_site": {"neighbours_A": {"Si": [2.14, 2.15, 2.2, 2.22], "Ni": [2.34, 2.42, 2.46, 2.49, 2.63]}, "next_atom_beyond_those_A": 2.87, "Voronoi_volume_A3": 10.7, "from_the_nearest_Ni_site_A": 2.17, "Bader_charge_e": -0.77}, "host_atoms_well_off_their_sites": 2, "over_the_lowest_form_eV": {"r²SCAN": 2.02}}], "main_hops": [{"hop": 1, "between_forms": ["A", "E"], "atoms_that_move_A": [["Ni", 1.81], ["Si", 1.58]], "Ni_at_the_top": {"neighbours_A": {"Si": [2.07, 2.21, 2.56, 2.66], "Ni": [2.25, 2.29, 2.48, 2.49]}, "next_atom_beyond_those_A": 2.94, "Voronoi_volume_A3": 11.5, "Bader_charge_e": -0.56}, "top_over_its_two_ends_eV": {"r²SCAN": [2.06, 0.07]}, "top_over_the_lowest_form_eV": {"r²SCAN": 2.06}}], "lowest_route_in_any_direction": {"hops_in_a_repeat": 2, "repeat_A": 3.34, "highest_hop": 1, "migration_barrier_eV": {"r²SCAN": 2.06, "PBEsol": 2.02, "RPBE": 1.87}}}], "at_the_boundary": [{"defect": "the Ni interstitial", "searched": {"PET-MAD": {"starts": 261, "forms": 27, "paths": 1097}, "r²SCAN": {"forms": 9, "paths": 6, "further_tops_looked_at": 6}}, "forms": [{"form": "A", "atoms_between_sites": ["Ni"], "Ni_atom_farthest_off_a_site": {"height_A": 0.0, "neighbours_A": {"Si": [2.25, 2.25, 2.28, 2.28, 2.31, 2.31], "Ni": [2.45, 2.47, 2.57, 2.57, 2.76, 2.76]}, "next_atom_beyond_those_A": 3.89, "Voronoi_volume_A3": 9.9, "from_the_nearest_Ni_site_A": 2.39}, "host_atoms_well_off_their_sites": 1, "over_the_lowest_form_eV": {"r²SCAN": 0.0}}, {"form": "B", "atoms_between_sites": ["Ni"], "Ni_atom_farthest_off_a_site": {"height_A": 0.0, "neighbours_A": {"Si": [2.21, 2.21, 2.22, 2.22], "Ni": [2.37, 2.42, 2.5, 2.5, 2.58, 2.58]}, "next_atom_beyond_those_A": 3.27, "Voronoi_volume_A3": 10.3, "from_the_nearest_Ni_site_A": 2.16}, "host_atoms_well_off_their_sites": 1, "over_the_lowest_form_eV": {"r²SCAN": 0.39}}, {"form": "C", "atoms_between_sites": ["Ni"], "Ni_atom_farthest_off_a_site": {"height_A": 0.0, "neighbours_A": {"Si": [2.15, 2.15, 2.17, 2.17], "Ni": [2.37, 2.44, 2.44, 2.48, 2.48, 2.59]}, "next_atom_beyond_those_A": 3.82, "Voronoi_volume_A3": 9.7, "from_the_nearest_Ni_site_A": 2.3}, "host_atoms_well_off_their_sites": 1, "over_the_lowest_form_eV": {"r²SCAN": 0.71}}, {"form": "D", "atoms_between_sites": ["Ni"], "Ni_atom_farthest_off_a_site": {"height_A": 2.21, "neighbours_A": {"Si": [2.15, 2.15, 2.16, 2.18], "Ni": [2.33, 2.39, 2.41, 2.46, 2.46, 2.47]}, "next_atom_beyond_those_A": 3.14, "Voronoi_volume_A3": 9.2, "from_the_nearest_Ni_site_A": 2.2}, "host_atoms_well_off_their_sites": 1, "over_the_lowest_form_eV": {"r²SCAN": 0.89}}, {"form": "E", "atoms_between_sites": ["Ni"], "Ni_atom_farthest_off_a_site": {"height_A": 2.4, "neighbours_A": {"Si": [2.12, 2.13, 2.18, 2.19], "Ni": [2.29, 2.38, 2.42, 2.45, 2.53, 2.58]}, "next_atom_beyond_those_A": 2.98, "Voronoi_volume_A3": 9.3, "from_the_nearest_Ni_site_A": 2.09}, "host_atoms_well_off_their_sites": 1, "over_the_lowest_form_eV": {"r²SCAN": 0.97}}, {"form": "F", "atoms_between_sites": ["Ni"], "Ni_atom_farthest_off_a_site": {"height_A": 4.71, "neighbours_A": {"Si": [2.12, 2.12, 2.14, 2.14], "Ni": [2.34, 2.39, 2.43, 2.47, 2.47, 2.48]}, "next_atom_beyond_those_A": 3.23, "Voronoi_volume_A3": 9.1, "from_the_nearest_Ni_site_A": 2.2}, "host_atoms_well_off_their_sites": 1, "over_the_lowest_form_eV": {"r²SCAN": 1.07}}, {"form": "G", "atoms_between_sites": ["Ni"], "Ni_atom_farthest_off_a_site": {"height_A": 0.0, "neighbours_A": {"Ni": [2.24, 2.24, 2.4, 2.4, 2.7], "Si": [2.25, 2.25, 2.57, 2.58]}, "next_atom_beyond_those_A": 2.98, "Voronoi_volume_A3": 11.2, "from_the_nearest_Ni_site_A": 1.72}, "host_atoms_well_off_their_sites": 1, "over_the_lowest_form_eV": {"r²SCAN": 1.12}}, {"form": "H", "atoms_between_sites": ["Ni", "Ni", "Si"], "Ni_atom_farthest_off_a_site": {"height_A": 2.18, "neighbours_A": {"Si": [2.19, 2.19, 2.23, 2.26], "Ni": [2.4, 2.4, 2.46, 2.5, 2.59, 2.62]}, "next_atom_beyond_those_A": 3.06, "Voronoi_volume_A3": 10.4, "from_the_nearest_Ni_site_A": 2.17}, "host_atoms_well_off_their_sites": 3, "over_the_lowest_form_eV": {"r²SCAN": 1.5}}, {"form": "I", "antisites": ["Ni on Si"], "atoms_between_sites": ["Si"], "Ni_atom_farthest_off_a_site": {"height_A": 1.31, "neighbours_A": {"Si": [2.26, 2.5, 2.66, 2.71], "Ni": [2.41, 2.42, 2.51, 2.55, 2.67, 2.73]}, "next_atom_beyond_those_A": 3.07, "Voronoi_volume_A3": 12.9, "from_the_nearest_Ni_site_A": 2.14}, "host_atoms_well_off_their_sites": 2, "over_the_lowest_form_eV": {"r²SCAN": 1.72}}], "main_hops": [{"hop": 1, "between_forms": ["D", "H"], "atoms_that_move_A": [["Ni", 1.7]], "Ni_at_the_top": {"height_A": 2.27, "neighbours_A": {"Si": [2.23, 2.24, 2.24, 2.63], "Ni": [2.42, 2.46, 2.55, 2.57]}, "next_atom_beyond_those_A": 2.89, "Voronoi_volume_A3": 11.9}, "top_over_its_two_ends_eV": {"r²SCAN": [0.93, 0.32]}, "top_over_the_lowest_form_eV": {"r²SCAN": 1.82}}, {"hop": 2, "between_forms": ["B", "D"], "atoms_that_move_A": [["Ni", 2.29], ["Ni", 2.28]], "Ni_at_the_top": {"height_A": 0.57, "neighbours_A": {"Si": [2.22, 2.34, 2.36, 2.56], "Ni": [2.4, 2.49, 2.56, 2.72]}, "next_atom_beyond_those_A": 2.88, "Voronoi_volume_A3": 12.5}, "top_over_its_two_ends_eV": {"r²SCAN": [1.49, 0.99]}, "top_over_the_lowest_form_eV": {"r²SCAN": 1.88}}, {"hop": 3, "between_forms": ["I", "B"], "atoms_that_move_A": [["Ni", 2.09], ["Si", 2.06], ["Ni", 1.95]], "Ni_at_the_top": {"height_A": 0.69, "neighbours_A": {"Si": [2.31, 2.37, 2.42, 2.52], "Ni": [2.47, 2.48, 2.74, 2.82, 2.9]}, "next_atom_beyond_those_A": 3.02, "Voronoi_volume_A3": 14.1}, "top_over_its_two_ends_eV": {"r²SCAN": [0.36, 1.69]}, "top_over_the_lowest_form_eV": {"r²SCAN": 2.08}}, {"hop": 4, "between_forms": ["H", "E"], "atoms_that_move_A": [["Ni", 2.21]], "Ni_at_the_top": {"height_A": 2.07, "neighbours_A": {"Si": [2.19, 2.22, 2.29, 2.53], "Ni": [2.44, 2.57, 2.6, 2.66]}, "next_atom_beyond_those_A": 2.94, "Voronoi_volume_A3": 12.5}, "top_over_its_two_ends_eV": {"r²SCAN": [0.61, 1.14]}, "top_over_the_lowest_form_eV": {"r²SCAN": 2.11}}, {"hop": 5, "between_forms": ["D", "I"], "atoms_that_move_A": [["Ni", 2.1], ["Si", 1.97]], "Ni_at_the_top": {"height_A": 1.76, "neighbours_A": {"Si": [2.21, 2.23, 2.52, 2.72], "Ni": [2.34, 2.36, 2.37, 2.43]}, "next_atom_beyond_those_A": 2.97, "Voronoi_volume_A3": 12.4}, "top_over_its_two_ends_eV": {"r²SCAN": [1.3, 0.46]}, "top_over_the_lowest_form_eV": {"r²SCAN": 2.19}}], "lowest_route_along_[1-10]": {"hops_in_a_repeat": 5, "repeat_A": {"[1-10]": 6.11, "normal to [1-10]": 0.0}, "highest_hop": 4, "migration_barrier_eV": {"r²SCAN": 2.11, "PBEsol": 2.1, "RPBE": 1.92}}, "lowest_route_along_the_normal_to_[1-10]": {"hops_in_a_repeat": 3, "repeat_A": {"[1-10]": 4.28, "normal to [1-10]": 6.23}, "highest_hop": 5, "migration_barrier_eV": {"r²SCAN": 2.19, "PBEsol": 2.27, "RPBE": 1.99}}}], "result": {"in the perfect crystal": {"migration_barrier_eV": {"r²SCAN": 2.06, "PBEsol": 2.02, "RPBE": 1.87}}, "along [1-10]": {"migration_barrier_eV": {"r²SCAN": 2.11, "PBEsol": 2.1, "RPBE": 1.92}}, "along the normal to [1-10]": {"migration_barrier_eV": {"r²SCAN": 2.19, "PBEsol": 2.27, "RPBE": 1.99}}, "segregation_energy_eV_negative_if_bound": {"r²SCAN": -1.17, "PBEsol": -1.21, "RPBE": -1.07}, "easiest_top_over_the_lowest_state_in_the_perfect_crystal_eV": {"r²SCAN": 0.94, "PBEsol": 0.89, "RPBE": 0.85}, "easiest_direction_less_the_perfect_crystal_eV": {"r²SCAN": 0.05, "PBEsol": 0.08, "RPBE": 0.05}, "agreement": "In PBEsol the migration barrier is higher along the boundary. In r²SCAN and RPBE the difference is within 0.05 eV of zero. They span 0.03 eV, or 38% of the largest.", "with_the_segregation_energy_counted": {"about": "That difference plus the segregation energy is the change in the activation energy of the flux that this defect carries, while it's dilute and in equilibrium with the perfect crystal. A strongly bound one soon fills its sites, and then gains less. Another defect may carry more.", "easiest_direction_less_the_perfect_crystal_eV": {"r²SCAN": -1.12, "PBEsol": -1.13, "RPBE": -1.02}, "agreement": "The methods agree on the sign. In r²SCAN, PBEsol and RPBE that flux has a lower activation energy along the boundary. They span 0.11 eV, or 10% of the largest."}, "log10_rates": {"about": "The common logarithm of (kT/h) exp(−E/kT), per second, with that migration barrier as E. The prefactor is assumed, and entropies and correlation are left out, so it may be off by a few powers of ten. It's for a defect that is already there.", "at_100_C": {"easiest direction": {"r²SCAN": -15.6, "PBEsol": -15.5, "RPBE": -13.0, "spread": 2.6}, "perfect crystal": {"r²SCAN": -14.9, "PBEsol": -14.4, "RPBE": -12.4, "spread": 2.5}}, "at_400_C": {"easiest direction": {"r²SCAN": -2.7, "PBEsol": -2.6, "RPBE": -1.2, "spread": 1.5}, "perfect crystal": {"r²SCAN": -2.3, "PBEsol": -2.0, "RPBE": -0.9, "spread": 1.4}}}}, "structures": {"of": "the Ni interstitial, at the boundary, relaxed in r²SCAN", "cell_A": [[10.3848, 6.2326, 0.0], [-7.9396, 6.2326, 0.0], [0.0, 0.0, 25.4229]], "boundary_at_z_A": 12.71, "symbols": "Si Si Si Si Si Si Si Si Si Si Si Si Si Si Si Si Si Si Si Si Si Si Si Si Ni Ni Ni Ni Ni Ni Ni Ni Ni Ni Ni Ni Ni Ni Ni Ni Ni Ni Si Si Si Si Si Si Si Si Si Si Si Si Si Si Si Si Si Si Si Si Si Si Si Si Si Si Si Si Si Si Si Si Si Si Si Si Si Si Si Si Si Si Si Si Si Si Si Si Si Si Si Si Si Si Si Si Si Si Si Si Si Si Si Si Si Si Si Si Si Si Si Si Si Si Si Si Si Si Si Si Si Si Si Si Si Si Si Si Si Si Si Si Si Si Si Si Ni Ni Ni Ni Ni Ni Ni Ni Ni Ni Ni Ni Ni Ni Ni Ni Ni Ni Ni Ni Ni Ni Ni Ni Ni Ni Ni Ni Ni Ni Ni Ni Ni Ni Ni Ni Ni Ni Ni Ni Ni Ni Ni Ni Ni Ni Ni Ni Ni Ni Ni Ni Ni Ni Ni Ni Ni Ni Ni Ni Ni Ni Ni Ni Ni Ni Ni Ni Ni Ni Ni Ni Ni Ni Ni Ni Ni Ni Ni Ni Ni Ni Ni Ni Ni Ni Ni Ni Ni Ni Ni Ni Ni Ni Ni Ni Ni Ni Ni Ni Ni Ni Ni", "lowest_form_A": [[3.91, 1.01, 1.13], [-0.04, 3.24, 1.3], [3.63, 4.26, 1.33], [1.5, 0.35, 1.65], [1.5, 0.35, 23.77], [3.63, 4.26, 24.09], [-0.04, 3.24, 24.12], [3.91, 1.01, 24.29], [2.08, 7.24, 1.13], [-1.87, 9.48, 1.3], [1.79, 10.5, 1.33], [-0.33, 6.58, 1.65], [-0.33, 6.58, 23.77], [1.79, 10.5, 24.09], [-1.87, 9.48, 24.12], [2.08, 7.24, 24.29], [8.19, 7.24, 1.13], [4.24, 9.48, 1.3], [7.9, 10.5, 1.33], [5.78, 6.58, 1.65], [5.78, 6.58, 23.77], [7.9, 10.5, 24.09], [4.24, 9.48, 24.12], [8.19, 7.24, 24.29], [-0.79, 5.01, 0.0], [0.1, 1.31, 0.0], [2.18, 2.55, 1.3], [1.4, 5.04, 1.55], [1.4, 5.04, 23.87], [2.18, 2.55, 24.12], [-2.62, 11.25, 0.0], [-1.73, 7.55, 0.0], [0.35, 8.78, 1.3], [-0.43, 11.27, 1.55], [-0.43, 11.27, 23.87], [0.35, 8.78, 24.12], [3.48, 11.25, 0.0], [4.38, 7.55, 0.0], [6.46, 8.78, 1.3], [5.68, 11.27, 1.55], [5.68, 11.27, 23.87], [6.46, 8.78, 24.12], [2.14, 2.17, 3.5], [1.82, 5.48, 3.8], [4.28, 4.5, 3.88], [-0.3, 1.54, 4.24], [0.31, 3.44, 5.95], [1.83, 0.5, 6.3], [2.46, 5.73, 6.38], [3.97, 2.8, 6.74], [4.58, 4.69, 8.45], [-0.0, 1.74, 8.81], [2.46, 0.75, 8.86], [2.13, 4.05, 9.2], [2.81, 5.89, 11.04], [0.73, 1.88, 11.28], [4.32, 2.98, 11.41], [0.43, 5.31, 11.53], [0.43, 5.31, 13.89], [4.32, 2.98, 14.02], [0.73, 1.88, 14.14], [2.81, 5.89, 14.38], [2.13, 4.05, 16.23], [2.46, 0.75, 16.56], [-0.0, 1.74, 16.61], [4.58, 4.69, 16.97], [3.98, 2.8, 18.68], [2.46, 5.73, 19.04], [1.83, 0.49, 19.12], [0.31, 3.44, 19.47], [-0.3, 1.54, 21.18], [4.28, 4.5, 21.54], [1.82, 5.48, 21.62], [2.14, 2.17, 21.92], [0.31, 8.41, 3.5], [-0.01, 11.71, 3.81], [2.45, 10.73, 3.88], [-2.13, 7.77, 4.24], [-1.52, 9.67, 5.95], [-0.0, 6.73, 6.31], [0.62, 11.96, 6.38], [2.14, 9.02, 6.74], [2.75, 10.91, 8.44], [-1.83, 7.96, 8.81], [0.63, 6.98, 8.88], [0.31, 10.28, 9.2], [0.95, 12.11, 11.05], [-1.18, 8.2, 11.37], [2.49, 9.24, 11.41], [-1.47, 11.44, 11.58], [-1.47, 11.44, 13.84], [2.49, 9.24, 14.01], [-1.18, 8.2, 14.05], [0.95, 12.11, 14.37], [0.31, 10.28, 16.22], [0.63, 6.98, 16.54], [-1.83, 7.96, 16.61], [2.75, 10.91, 16.98], [2.14, 9.02, 18.68], [0.62, 11.96, 19.04], [-0.0, 6.73, 19.11], [-1.52, 9.67, 19.47], [-2.13, 7.77, 21.18], [2.45, 10.73, 21.54], [-0.01, 11.71, 21.62], [0.31, 8.41, 21.92], [6.42, 8.41, 3.5], [6.1, 11.71, 3.81], [8.56, 10.73, 3.89], [3.98, 7.77, 4.24], [4.59, 9.66, 5.95], [6.11, 6.73, 6.31], [6.73, 11.96, 6.39], [8.25, 9.03, 6.74], [8.86, 10.92, 8.47], [4.28, 7.96, 8.81], [6.74, 6.97, 8.88], [6.42, 10.28, 9.2], [7.06, 12.1, 11.05], [4.91, 8.18, 11.37], [8.5, 9.2, 11.36], [4.64, 11.45, 11.58], [4.64, 11.45, 13.84], [8.5, 9.2, 14.06], [4.91, 8.18, 14.05], [7.06, 12.1, 14.37], [6.42, 10.28, 16.22], [6.74, 6.97, 16.54], [4.28, 7.96, 16.61], [8.86, 10.92, 16.96], [8.25, 9.03, 18.68], [6.73, 11.96, 19.03], [6.11, 6.73, 19.11], [4.59, 9.66, 19.47], [3.98, 7.77, 21.18], [8.56, 10.73, 21.54], [6.1, 11.71, 21.62], [6.42, 8.41, 21.92], [5.39, 0.01, 2.48], [4.41, 2.53, 2.75], [0.43, 3.7, 3.67], [1.42, 0.01, 4.0], [3.55, 1.25, 4.98], [2.57, 3.74, 5.24], [-1.4, 4.96, 6.17], [5.68, 1.26, 6.53], [1.72, 2.49, 7.45], [0.74, 4.98, 7.7], [2.87, 6.22, 8.69], [3.86, 2.53, 9.02], [-0.14, 3.71, 9.96], [-1.1, 6.22, 10.21], [2.91, 1.17, 11.11], [2.12, 3.68, 11.39], [5.07, 1.22, 12.71], [4.18, 4.92, 12.71], [2.12, 3.68, 14.03], [2.91, 1.17, 14.32], [-1.1, 6.22, 15.22], [-0.14, 3.71, 15.46], [3.86, 2.53, 16.4], [2.87, 6.22, 16.73], [0.74, 4.98, 17.72], [1.72, 2.49, 17.97], [5.68, 1.26, 18.89], [-1.4, 4.96, 19.25], [2.57, 3.74, 20.19], [3.55, 1.25, 20.44], [1.42, 0.01, 21.43], [0.43, 3.7, 21.76], [4.41, 2.53, 22.67], [5.39, 0.01, 22.94], [3.56, 6.25, 2.48], [2.58, 8.76, 2.75], [-1.4, 9.93, 3.67], [-0.41, 6.24, 4.0], [1.72, 7.48, 4.98], [0.74, 9.97, 5.23], [-3.23, 11.2, 6.17], [3.85, 7.49, 6.53], [-0.12, 8.72, 7.46], [-1.1, 11.21, 7.71], [1.03, 12.44, 8.69], [2.03, 8.76, 9.03], [-1.96, 9.93, 9.95], [-2.93, 12.44, 10.2], [1.06, 7.45, 11.15], [0.27, 9.91, 11.41], [3.23, 7.46, 12.71], [2.35, 11.15, 12.71], [0.27, 9.91, 14.01], [1.06, 7.45, 14.27], [-2.93, 12.44, 15.22], [-1.96, 9.93, 15.48], [2.03, 8.76, 16.39], [1.03, 12.44, 16.73], [-1.1, 11.21, 17.71], [-0.12, 8.72, 17.97], [3.85, 7.49, 18.89], [-3.23, 11.2, 19.26], [0.74, 9.97, 20.19], [1.72, 7.48, 20.44], [-0.41, 6.24, 21.42], [-1.4, 9.93, 21.76], [2.58, 8.76, 22.67], [3.56, 6.25, 22.94], [9.66, 6.25, 2.48], [8.69, 8.76, 2.76], [4.7, 9.93, 3.67], [5.7, 6.24, 4.0], [7.83, 7.48, 4.99], [6.84, 9.97, 5.24], [2.88, 11.19, 6.16], [9.96, 7.5, 6.53], [6.0, 8.72, 7.46], [5.01, 11.21, 7.7], [7.14, 12.45, 8.71], [8.14, 8.76, 9.02], [4.15, 9.93, 9.95], [3.18, 12.41, 10.18], [7.13, 7.4, 11.15], [6.34, 9.9, 11.41], [9.36, 7.4, 12.71], [8.37, 11.18, 12.71], [6.34, 9.9, 14.01], [7.13, 7.4, 14.28], [3.18, 12.41, 15.24], [4.15, 9.93, 15.48], [8.14, 8.76, 16.4], [7.14, 12.45, 16.72], [5.01, 11.21, 17.72], [6.0, 8.72, 17.96], [9.96, 7.5, 18.89], [2.88, 11.19, 19.26], [6.84, 9.97, 20.18], [7.83, 7.48, 20.44], [5.7, 6.24, 21.42], [4.7, 9.93, 21.76], [8.69, 8.76, 22.67], [9.66, 6.25, 22.94], [-0.07, 3.43, 12.71]], "top_of_the_easiest_route_A": [[3.91, 1.01, 1.13], [-0.04, 3.24, 1.3], [3.63, 4.26, 1.33], [1.5, 0.35, 1.65], [1.5, 0.35, 23.77], [3.63, 4.26, 24.09], [-0.04, 3.24, 24.12], [3.91, 1.01, 24.29], [2.08, 7.24, 1.13], [-1.87, 9.48, 1.3], [1.79, 10.5, 1.33], [-0.33, 6.58, 1.65], [-0.33, 6.58, 23.77], [1.79, 10.5, 24.09], [-1.87, 9.48, 24.12], [2.08, 7.24, 24.29], [8.19, 7.24, 1.13], [4.24, 9.48, 1.3], [7.9, 10.5, 1.33], [5.78, 6.58, 1.65], [5.78, 6.58, 23.77], [7.9, 10.5, 24.09], [4.24, 9.48, 24.12], [8.19, 7.24, 24.29], [-0.79, 5.01, 0.0], [0.1, 1.31, 0.0], [2.18, 2.55, 1.3], [1.4, 5.04, 1.55], [1.4, 5.04, 23.87], [2.18, 2.55, 24.12], [-2.62, 11.25, 0.0], [-1.73, 7.55, 0.0], [0.35, 8.78, 1.3], [-0.43, 11.27, 1.55], [-0.43, 11.27, 23.87], [0.35, 8.78, 24.12], [3.48, 11.25, 0.0], [4.38, 7.55, 0.0], [6.46, 8.78, 1.3], [5.68, 11.27, 1.55], [5.68, 11.27, 23.87], [6.46, 8.78, 24.12], [2.15, 2.18, 3.5], [1.84, 5.47, 3.81], [4.31, 4.5, 3.89], [-0.28, 1.54, 4.24], [0.36, 3.42, 5.96], [1.87, 0.5, 6.32], [2.5, 5.74, 6.39], [4.02, 2.77, 6.75], [4.63, 4.67, 8.48], [0.05, 1.68, 8.8], [2.51, 0.73, 8.93], [2.19, 4.05, 9.25], [2.78, 5.85, 11.06], [0.64, 1.96, 11.37], [4.36, 2.96, 11.43], [0.08, 5.38, 11.38], [0.32, 5.18, 13.72], [4.27, 3.04, 14.08], [0.64, 1.96, 14.05], [2.71, 5.89, 14.34], [2.1, 4.06, 16.22], [2.43, 0.74, 16.54], [-0.04, 1.73, 16.6], [4.53, 4.71, 17.02], [3.94, 2.78, 18.7], [2.43, 5.72, 19.03], [1.8, 0.5, 19.12], [0.29, 3.43, 19.47], [-0.32, 1.53, 21.18], [4.27, 4.49, 21.55], [1.81, 5.48, 21.62], [2.12, 2.17, 21.93], [0.33, 8.4, 3.49], [0.01, 11.72, 3.8], [2.48, 10.74, 3.87], [-2.11, 7.78, 4.18], [-1.49, 9.68, 5.91], [0.06, 6.71, 6.28], [0.66, 11.95, 6.37], [2.2, 9.03, 6.71], [2.79, 10.91, 8.43], [-1.82, 8.05, 8.56], [0.61, 7.0, 8.87], [0.34, 10.26, 9.17], [0.95, 12.12, 11.02], [-0.6, 8.15, 12.21], [2.53, 9.23, 11.37], [-1.47, 11.39, 11.58], [-1.54, 11.44, 13.85], [2.45, 9.21, 14.01], [-1.28, 8.2, 14.41], [0.91, 12.07, 14.36], [0.28, 10.27, 16.2], [0.6, 6.98, 16.51], [-1.9, 7.96, 16.73], [2.72, 10.92, 16.97], [2.13, 9.02, 18.68], [0.6, 11.96, 19.03], [-0.02, 6.72, 19.12], [-1.54, 9.66, 19.49], [-2.14, 7.77, 21.2], [2.44, 10.72, 21.54], [-0.02, 11.71, 21.62], [0.3, 8.41, 21.92], [6.44, 8.4, 3.5], [6.12, 11.71, 3.8], [8.57, 10.73, 3.85], [4.0, 7.78, 4.24], [4.64, 9.67, 5.96], [6.14, 6.73, 6.32], [6.76, 11.95, 6.37], [8.29, 9.03, 6.75], [9.01, 10.94, 8.34], [4.32, 7.95, 8.82], [6.78, 6.97, 8.91], [6.46, 10.3, 9.22], [6.85, 12.17, 11.48], [4.93, 8.18, 11.38], [8.6, 9.13, 11.46], [4.55, 11.41, 11.6], [4.6, 11.44, 13.88], [8.55, 9.14, 14.07], [4.9, 8.18, 14.06], [7.0, 12.1, 14.47], [6.38, 10.26, 16.26], [6.69, 6.96, 16.55], [4.24, 7.96, 16.62], [8.82, 10.89, 16.99], [8.22, 9.02, 18.69], [6.69, 11.94, 19.07], [6.08, 6.72, 19.13], [4.56, 9.66, 19.48], [3.96, 7.76, 21.18], [8.55, 10.73, 21.54], [6.08, 11.71, 21.63], [6.4, 8.4, 21.93], [5.39, 0.02, 2.46], [4.41, 2.53, 2.75], [0.44, 3.7, 3.68], [1.44, 0.01, 4.0], [3.57, 1.24, 4.97], [2.61, 3.73, 5.24], [-1.35, 4.96, 6.1], [5.73, 1.25, 6.42], [1.77, 2.49, 7.47], [0.8, 5.0, 7.72], [2.91, 6.21, 8.71], [3.89, 2.52, 9.06], [0.0, 3.62, 9.89], [2.81, 1.23, 11.23], [2.07, 3.71, 11.47], [5.11, 1.26, 12.92], [4.16, 4.91, 12.71], [2.06, 3.68, 14.03], [2.85, 1.19, 14.28], [-1.12, 6.14, 15.25], [-0.16, 3.7, 15.46], [3.8, 2.54, 16.43], [2.82, 6.22, 16.71], [0.7, 4.98, 17.7], [1.68, 2.48, 17.96], [5.66, 1.24, 18.94], [-1.42, 4.96, 19.26], [2.54, 3.74, 20.2], [3.53, 1.24, 20.45], [1.4, 0.01, 21.43], [0.41, 3.69, 21.76], [4.4, 2.53, 22.68], [5.38, 0.01, 22.94], [3.56, 6.25, 2.49], [2.6, 8.76, 2.75], [-1.38, 9.94, 3.63], [-0.39, 6.24, 3.98], [1.76, 7.48, 4.96], [0.78, 9.98, 5.2], [-3.2, 11.19, 6.19], [3.9, 7.5, 6.53], [-0.04, 8.73, 7.36], [-1.06, 11.2, 7.7], [1.06, 12.43, 8.67], [2.08, 8.76, 8.99], [-1.94, 9.9, 9.93], [-2.92, 12.44, 10.22], [1.13, 7.41, 11.02], [0.33, 9.96, 11.35], [3.22, 7.45, 12.71], [2.34, 11.14, 12.71], [0.19, 9.87, 13.96], [0.96, 7.42, 14.19], [-2.99, 12.44, 15.22], [-2.01, 9.97, 15.57], [1.99, 8.75, 16.38], [1.0, 12.44, 16.71], [-1.12, 11.2, 17.73], [-0.13, 8.71, 17.98], [3.82, 7.49, 18.9], [-3.25, 11.19, 19.28], [0.72, 9.97, 20.18], [1.7, 7.47, 20.43], [-0.42, 6.24, 21.43], [-1.41, 9.93, 21.77], [2.57, 8.76, 22.67], [3.55, 6.24, 22.94], [9.68, 6.25, 2.47], [8.7, 8.76, 2.75], [4.72, 9.93, 3.67], [5.72, 6.24, 4.0], [7.85, 7.48, 4.99], [6.88, 9.96, 5.22], [2.93, 11.2, 6.15], [9.99, 7.48, 6.52], [6.04, 8.72, 7.48], [5.05, 11.22, 7.72], [7.2, 12.44, 8.6], [8.18, 8.76, 9.03], [4.2, 9.93, 9.92], [3.17, 12.42, 10.2], [7.14, 7.38, 11.17], [6.35, 9.89, 11.46], [9.34, 7.42, 12.73], [8.41, 11.11, 12.94], [6.33, 9.89, 14.06], [7.11, 7.38, 14.3], [3.13, 12.44, 15.22], [4.11, 9.92, 15.49], [8.1, 8.74, 16.41], [7.09, 12.43, 16.78], [4.97, 11.21, 17.73], [5.96, 8.7, 17.98], [9.94, 7.49, 18.89], [2.86, 11.19, 19.25], [6.82, 9.96, 20.2], [7.81, 7.47, 20.44], [5.68, 6.23, 21.43], [4.69, 9.92, 21.77], [8.68, 8.76, 22.67], [9.66, 6.24, 22.94], [-1.97, 7.39, 10.64], [-2.02, 4.84, 10.42]]}, "notes_on_the_results": {"doubts": ["For the Ni interstitial, at the boundary: its route along [1-10] passes a form with an atom on another element's site, and such routes weren't sought systematically.", "For the Ni interstitial, at the boundary: its route along the normal to [1-10] passes a form with an atom on another element's site, and such routes weren't sought systematically.", "For the Ni interstitial, in the perfect crystal: its route in any direction passes a form with an atom on another element's site, and such routes weren't sought systematically."]}, "run_times": ["search for forms and paths on the learned potential PET-MAD (241 atoms): 18,802 s on 16 vCPUs (AMD EPYC).", "r²SCAN relaxations of forms, paths and saddles in the DFT code, 16 runs (241 atoms): 317 to 3,719 s each on 16 vCPUs (AMD EPYC, AMD EPYC 9755, Intel Xeon).", "search for forms and paths on the learned potential PET-MAD, 10 runs (97 to 241 atoms): 2 to 4,647 s each on 8 vCPUs (AMD EPYC).", "r²SCAN single point, with a search for lower electronic states, in the DFT code, 14 runs (241 atoms): 633 to 1,973 s each on 32 vCPUs (AMD EPYC, AMD EPYC 9755, Intel Xeon).", "PBEsol stresses of the perfect crystal, for its lattice, in the DFT code (8 atoms): 54 s on 16 vCPUs (AMD EPYC).", "PBEsol single point, with a search for lower electronic states, in the DFT code, 4 runs (241 atoms): 715 to 2,416 s each on 16 vCPUs (AMD EPYC 9755, Intel Xeon, Intel Xeon 6975P-C).", "RPBE stresses of the perfect crystal, for its lattice, in the DFT code (8 atoms): 49 s on 16 vCPUs (AMD EPYC).", "RPBE single point, with a search for lower electronic states, in the DFT code, 4 runs (241 atoms): 939 to 1,099 s each on 16 vCPUs (AMD EPYC, Intel Xeon).", "r²SCAN single point, with a search for lower electronic states, in the DFT code (240 atoms): 58 s on one H200.", "PBEsol single point, with a search for lower electronic states, in the DFT code (240 atoms): 27 s on one H200.", "RPBE single point, with a search for lower electronic states, in the DFT code (240 atoms): 39 s on one H200.", "r²SCAN relaxations of forms, paths and saddles in the DFT code, 11 runs (97 atoms): 124 to 1,216 s each on 8 vCPUs (AMD EPYC, Intel Xeon).", "r²SCAN single point, with a search for lower electronic states, in the DFT code, 8 runs (96 to 97 atoms): 413 to 794 s each on 8 vCPUs (AMD EPYC, Intel Xeon).", "PBEsol single point, with a search for lower electronic states, in the DFT code, 3 runs (96 to 97 atoms): 172 to 258 s each on 8 vCPUs (AMD EPYC, Intel Xeon).", "RPBE single point, with a search for lower electronic states, in the DFT code, 3 runs (96 to 97 atoms): 156 to 248 s each on 8 vCPUs (AMD EPYC)."]}